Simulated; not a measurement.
{"material": "P3₁21 GeO₂(10-11) on Pnma P₂O₅(100)", "family": "junctions of semiconductors and insulators", "design": {"substrate": "P2O5", "film": "GeO2 P3_121", "fit": 1}, "method": "One abrupt interface between two stoichiometric slabs in vacuum, at 0 K, with the film strained to the substrate. Indices are on the axes of each space group's standard setting. Each crystal was relaxed beforehand in r²SCAN+rVV10 in VASP. The learned potential PET-MAD ranked its faces and endings, and with D3 chose the arrangement, and but for magnetic metals and some other magnets set the film's thinning and inner displacements and each slab's far face, which DFT holds as they are. r²SCAN+rVV10 in our DFT code (PAW, 480 eV, dipole correction) relaxed up to 6 Å on each side of the interface, and the same atoms of each slab alone, for up to three pairs of endings. The values are those of the pair with the highest work of separation less the cost of its two cuts, which is the potential's less what the bare slabs gain in DFT. That pair's bare film is then compared, by its shape, with a table, made once beforehand, of the substrates that this library's calculations relaxed for the same cut of its face. Here the most like of them lies clearly above the lowest in a cell that tiles this one, of those with no more paired anions. So the film is also started from that lowest slab, strained to fit, and relaxed and run in the same way as the search's. It ends 0.20 J/m² lower, so the work of separation, the film's bare levels and the dipole are that film's. The field that carries the film's band edges to the interface in the joined cell is still fitted with the search's own film. Band edges are those of the unstrained bulk crystals in HSE06, plus any spin–orbit shift, lined up by the atoms' potentials in each slab's middle, and followed to the interface along any field there. The spin–orbit shifts of GeO₂ are from r²SCAN in VASP. A bare slab's levels follow its field only until a band edge reaches the Fermi level, but the dipole follows it all the way, as the joined cell's levels do.", "check_against_measurements": {"summary": "The valence offsets were compared with published measurements on 103 pairs, whatever face was measured, and the conduction offsets on 40, many of them derived from measured gaps. They were 0.91 and 0.93 eV off (root mean square). Half of the valence offsets were within 0.38 eV, but 19 missed by over 1 eV, and the worst by 3.9 eV. Sorted afterwards, those with a face that is said to be made neutral by a partly filled plane, or with a warning of a field, did no better than predicting no change, and those with a gap of over 6 eV were about 1.2 eV off. The work and the dipole are unchecked. About a fifth of the library was added after this comparison: most of its magnets, ordered alloys and semimetals, every crystal of over 24 atoms, and those with Pr, Nd or a noble gas.", "properties": {"valence offset": {"bar": "missed, with a mean error in a change of 0.92 eV, against a bar of 0.35 and 1.76 for predicting no change", "least_change_taken_as_resolved": "0.95 eV"}, "conduction offset": {"bar": "missed, with a mean error in a change of 0.70 eV, against a bar of 0.35 and 1.42 for predicting no change", "least_change_taken_as_resolved": "0.95 eV"}}}, "warnings": ["Only those faces of P₂O₅ that have small cells were tried, so it may have one of lower energy.", "Nothing tests how far the two crystals would react in time, or whether this interface could be grown. Other faces, endings or oxygen contents can give very different values."], "caution": "Some of these results are doubtful; see the notes after them.", "substrate": {"formula": "P2O5", "space_group": "Pnma", "lattice_lengths_A": [9.046, 4.888, 7.095], "face": "(100)", "cells_in_the_ending": 1, "outer_planes_before_relaxing": "O, P at 1.4 Å, O₃ at 1.7 Å, PO at 2.6 Å", "on_the_relaxed_bare_face": "each element's outermost atom lies at a depth of 0.0 Å for O and 1.3 Å for P", "hse06_gap_eV": 7.61, "r2scan_rvv10_gap_without_spin_orbit_coupling_eV": 6.35, "spin_orbit_coupling_included": false, "bare_ionisation_energy_eV": 10.9, "bare_electron_affinity_eV": 3.3}, "film": {"formula": "GeO2", "space_group": "P3_121", "lattice_lengths_A": [4.927, 4.927, 5.651], "face": "(10-11)", "cells_in_the_ending": 1, "outer_planes_before_relaxing": "O, GeO at 0.9 Å, GeO₂ at 1.3 Å, GeO at 1.8 Å", "on_the_relaxed_bare_face": "each element's outermost atom lies at a depth of 0.0 Å for O and 1.1 Å for Ge", "note": "The lattice lengths are the unstrained crystal's, and the bare levels the strained film's.", "hse06_gap_eV": 5.43, "r2scan_rvv10_gap_without_spin_orbit_coupling_eV": 4.14, "spin_orbit_coupling_included": true, "bare_ionisation_energy_eV": 9.48, "bare_electron_affinity_eV": 4.04}, "fit": "2 cells of GeO₂(10-11) on 2 of P₂O₅(100), with [1-210] along [010], in 69.4 Å² and 220 atoms; the film is strained by +0.2% and −0.8% in the plane and +0.5% along its normal", "values": {"valence_offset_eV": null, "conduction_offset_eV": null, "work_of_separation_J_per_m2": 0.31, "shortest_distance_across_A": 1.55, "interface_dipole_eV": null, "alignment": null}, "standard_errors": {}, "definitions": {"valence_offset_eV": "The film's valence edge less the substrate's.", "conduction_offset_eV": "The film's conduction edge less the substrate's.", "work_of_separation_J_per_m2": "The energy to part the interface into two relaxed slabs, with the film still strained.", "shortest_distance_across_A": "The shortest distance between an atom of the substrate and one of the film.", "interface_dipole_eV": "How far joining raises the film's levels against the substrate's, from where a common vacuum level puts them."}, "search": ["the learned potential PET-MAD, with D3's dispersion, relaxed 32 placings, and has a work of separation of 0.86 J/m² for this one, against its own bare slabs", "P₂O₅ ends, before relaxing and in one cell of its face, in O, P at 1.4 Å, O₃ at 1.7 Å, PO at 2.6 Å", "GeO₂ ends, before relaxing and in one cell of its face, in O, GeO at 0.9 Å, GeO₂ at 1.3 Å, GeO at 1.8 Å", "GeO₂ is chiral, and the search may have laid it in either hand"], "other_endings": [], "bonding": "shortest distance across 1.55 Å (O–P, the film's atom first); contacts within 1.17 times their covalent radii and 0.7 Å of both atoms' shortest: O–P 1.4 per nm² at 1.55 Å, Ge–O 2.9 per nm² at 1.81–1.87 Å", "structure": {"cell_A": [[4.888, 0.0, 0.0], [0.0, 14.189, 0.0], [0.0, 0.0, 53.76]], "symbols": "O P O O O O P P O O O O P O O P O O O O P P O O O O P O O P O O O O P P O O O O P O O P O O O O P P O O O O P O O P O O O O P P O O O O P O O P O O O O P P O O O O P O O P O O O O P P O O O O P O O P O O O O P P O O O O P O O O Ge O Ge O Ge O O O O Ge O Ge O Ge O O O O Ge O Ge O Ge O O O O Ge O Ge O Ge O O O O Ge O Ge O Ge O O O O Ge O Ge O Ge O O O O Ge O Ge O Ge O O O O Ge O Ge O Ge O O O O Ge O Ge O Ge O O O O Ge O Ge O Ge O O O O Ge O Ge O Ge O O O O Ge O Ge O Ge O O", "substrate_atoms": 112, "positions_from_the_learned_potential_A": [[3.65, 6.56, 7.33], [3.67, 5.93, 8.63], [0.01, 4.97, 8.91], [2.45, 4.96, 8.93], [3.67, 2.23, 9.03], [3.67, 6.87, 9.91], [1.22, 4.91, 9.92], [3.66, 1.34, 10.17], [1.22, 3.37, 10.27], [1.22, 5.88, 10.99], [0.01, 1.43, 11.16], [2.43, 1.43, 11.16], [1.22, 2.37, 11.48], [3.67, 4.16, 11.83], [1.22, 2.89, 12.83], [3.67, 4.65, 13.2], [4.88, 5.58, 13.54], [2.45, 5.58, 13.54], [3.67, 1.13, 13.63], [3.67, 3.62, 14.38], [1.22, 5.63, 14.52], [3.67, 2.08, 14.71], [1.22, 0.07, 14.86], [1.22, 4.67, 15.61], [0.01, 2.03, 15.69], [2.44, 2.03, 15.69], [1.22, 1.11, 16.03], [3.67, 6.48, 16.36], [1.22, 0.62, 17.4], [3.67, 5.99, 17.73], [4.88, 5.06, 18.07], [2.45, 5.06, 18.07], [3.67, 2.42, 18.15], [3.67, 7.03, 18.9], [1.22, 5.02, 19.05], [3.67, 1.47, 19.23], [1.22, 3.48, 19.38], [1.22, 5.97, 20.13], [0.01, 1.51, 20.21], [2.44, 1.51, 20.21], [1.22, 2.44, 20.56], [3.67, 4.07, 20.87], [1.23, 2.94, 21.93], [3.71, 4.58, 22.23], [0.03, 5.56, 22.48], [2.52, 5.57, 22.55], [3.72, 1.15, 22.85], [3.77, 3.66, 23.48], [1.25, 5.66, 23.46], [3.83, 2.11, 23.93], [1.04, 0.12, 24.23], [1.23, 4.91, 24.69], [0.12, 2.11, 24.92], [2.51, 2.21, 24.84], [1.54, 1.11, 25.41], [2.7, 0.04, 25.89], [3.65, 13.66, 7.33], [3.67, 13.03, 8.63], [0.01, 12.07, 8.91], [2.45, 12.05, 8.93], [3.67, 9.32, 9.03], [3.67, 13.97, 9.91], [1.22, 12.01, 9.92], [3.66, 8.43, 10.17], [1.22, 10.47, 10.27], [1.22, 12.97, 10.99], [0.01, 8.52, 11.16], [2.43, 8.52, 11.16], [1.22, 9.47, 11.48], [3.67, 11.25, 11.83], [1.22, 9.99, 12.83], [3.67, 11.74, 13.2], [4.88, 12.67, 13.54], [2.45, 12.67, 13.54], [3.67, 8.22, 13.63], [3.67, 10.71, 14.38], [1.22, 12.72, 14.52], [3.67, 9.17, 14.71], [1.22, 7.16, 14.86], [1.22, 11.77, 15.61], [0.01, 9.13, 15.69], [2.44, 9.13, 15.69], [1.22, 8.2, 16.03], [3.67, 13.57, 16.36], [1.22, 7.71, 17.4], [3.67, 13.08, 17.73], [4.88, 12.16, 18.07], [2.45, 12.16, 18.07], [3.67, 9.51, 18.15], [3.67, 14.12, 18.9], [1.22, 12.11, 19.05], [3.67, 8.56, 19.23], [1.22, 10.57, 19.38], [1.22, 13.06, 20.13], [0.01, 8.61, 20.21], [2.44, 8.61, 20.21], [1.22, 9.54, 20.55], [3.59, 11.42, 21.01], [1.2, 10.02, 21.93], [3.63, 11.9, 22.38], [0.01, 12.75, 22.72], [2.45, 12.84, 22.82], [3.62, 8.33, 22.67], [3.61, 10.81, 23.54], [1.19, 12.81, 23.79], [3.62, 9.27, 23.76], [1.21, 7.27, 23.64], [1.18, 11.79, 24.82], [4.86, 9.15, 24.73], [2.4, 9.12, 24.78], [1.17, 8.19, 24.88], [1.15, 7.38, 26.12], [3.5, 1.78, 46.43], [1.54, 13.85, 45.71], [1.0, 3.72, 44.32], [4.25, 12.11, 45.11], [2.58, 1.04, 45.27], [1.77, 11.07, 44.57], [0.97, 12.63, 44.67], [1.44, 2.09, 44.27], [3.39, 0.37, 43.79], [0.96, 13.09, 42.96], [3.75, 11.17, 42.36], [3.11, 0.96, 42.19], [3.93, 2.5, 41.86], [4.76, 12.61, 41.73], [1.52, 1.23, 41.52], [0.66, 2.71, 41.29], [3.68, 13.84, 41.17], [0.83, 12.13, 40.36], [0.83, 3.21, 39.64], [3.67, 1.51, 38.84], [0.61, 12.59, 38.69], [1.39, 14.12, 38.36], [4.68, 2.84, 38.29], [3.84, 12.84, 38.22], [3.05, 0.18, 37.89], [1.23, 11.26, 37.74], [0.83, 2.46, 36.94], [3.27, 0.63, 36.22], [1.22, 13.12, 35.41], [0.61, 2.92, 35.26], [3.84, 11.54, 34.94], [2.23, 0.26, 34.87], [3.84, 3.17, 34.8], [0.61, 11.8, 34.47], [1.23, 1.59, 34.32], [3.27, 14.07, 33.52], [0.83, 12.25, 32.79], [1.25, 3.45, 31.94], [3.07, 0.33, 31.84], [3.85, 1.85, 31.46], [4.64, 11.84, 31.47], [1.4, 0.59, 31.39], [0.63, 2.11, 31.04], [3.67, 13.18, 30.9], [0.68, 11.38, 30.08], [0.85, 2.55, 29.35], [3.72, 0.78, 28.44], [0.65, 11.79, 28.38], [1.52, 13.31, 28.32], [4.75, 2.1, 28.0], [4.02, 12.21, 27.56], [3.02, 13.63, 27.55], [3.83, 3.46, 27.43], [1.1, 1.42, 26.88], [1.05, 8.87, 46.43], [3.98, 6.76, 45.71], [3.44, 10.82, 44.32], [1.8, 5.02, 45.11], [0.14, 8.14, 45.27], [4.21, 3.97, 44.57], [3.41, 5.54, 44.67], [3.88, 9.18, 44.27], [0.94, 7.47, 43.79], [3.41, 5.99, 42.96], [1.31, 4.07, 42.36], [0.66, 8.05, 42.19], [1.48, 9.59, 41.86], [2.31, 5.52, 41.73], [3.96, 8.33, 41.52], [3.11, 9.8, 41.29], [1.23, 6.74, 41.17], [3.27, 5.04, 40.36], [3.27, 10.3, 39.64], [1.22, 8.61, 38.84], [3.05, 5.49, 38.69], [3.84, 7.02, 38.36], [2.23, 9.93, 38.29], [1.39, 5.75, 38.22], [0.61, 7.28, 37.89], [3.68, 4.17, 37.74], [3.27, 9.56, 36.94], [0.83, 7.73, 36.22], [3.67, 6.03, 35.41], [3.05, 10.01, 35.26], [1.39, 4.44, 34.94], [4.68, 7.35, 34.87], [1.39, 10.27, 34.8], [3.05, 4.7, 34.47], [3.68, 8.69, 34.32], [0.83, 6.98, 33.52], [3.27, 5.15, 32.79], [3.69, 10.56, 32.19], [0.62, 7.45, 31.84], [1.4, 8.99, 31.66], [2.26, 4.79, 31.42], [3.85, 7.71, 31.35], [3.05, 9.28, 31.19], [1.23, 6.11, 30.9], [3.3, 4.39, 30.07], [3.2, 9.98, 29.61], [1.47, 8.02, 28.79], [3.23, 4.82, 28.38], [4.05, 6.31, 28.02], [2.57, 9.31, 28.12], [1.61, 5.21, 27.85], [0.81, 6.77, 27.83], [1.43, 10.52, 27.49], [3.77, 8.76, 27.08]], "relaxed_positions_A": [[3.65, 6.56, 7.33], [3.67, 5.93, 8.63], [0.01, 4.97, 8.91], [2.45, 4.96, 8.93], [3.67, 2.23, 9.03], [3.67, 6.87, 9.91], [1.22, 4.91, 9.92], [3.66, 1.34, 10.17], [1.22, 3.37, 10.27], [1.22, 5.88, 10.99], [0.01, 1.43, 11.16], [2.43, 1.43, 11.16], [1.22, 2.37, 11.48], [3.67, 4.16, 11.83], [1.22, 2.89, 12.83], [3.67, 4.65, 13.2], [4.88, 5.58, 13.54], [2.45, 5.58, 13.54], [3.67, 1.13, 13.63], [3.67, 3.62, 14.38], [1.22, 5.63, 14.52], [3.67, 2.08, 14.71], [1.22, 0.07, 14.86], [1.22, 4.67, 15.61], [0.01, 2.03, 15.69], [2.44, 2.03, 15.69], [1.22, 1.11, 16.03], [3.67, 6.48, 16.36], [1.22, 0.62, 17.4], [3.67, 5.99, 17.73], [4.88, 5.06, 18.07], [2.45, 5.06, 18.07], [3.67, 2.42, 18.15], [3.67, 7.03, 18.9], [1.22, 5.02, 19.05], [3.67, 1.47, 19.23], [1.22, 3.48, 19.38], [1.22, 5.97, 20.13], [0.01, 1.51, 20.21], [2.44, 1.51, 20.21], [1.22, 2.44, 20.56], [3.67, 4.09, 20.86], [1.23, 2.95, 21.92], [3.7, 4.58, 22.23], [0.02, 5.57, 22.48], [2.5, 5.57, 22.54], [3.71, 1.16, 22.83], [3.76, 3.66, 23.46], [1.24, 5.67, 23.46], [3.82, 2.11, 23.92], [1.02, 0.1, 24.25], [1.22, 4.9, 24.68], [0.09, 2.09, 24.91], [2.48, 2.21, 24.81], [1.55, 1.1, 25.41], [2.72, 0.04, 25.87], [3.65, 13.66, 7.33], [3.67, 13.03, 8.63], [0.01, 12.07, 8.91], [2.45, 12.05, 8.93], [3.67, 9.32, 9.03], [3.67, 13.97, 9.91], [1.22, 12.01, 9.92], [3.66, 8.43, 10.17], [1.22, 10.47, 10.27], [1.22, 12.97, 10.99], [0.01, 8.52, 11.16], [2.43, 8.52, 11.16], [1.22, 9.47, 11.48], [3.67, 11.25, 11.83], [1.22, 9.99, 12.83], [3.67, 11.74, 13.2], [4.88, 12.67, 13.54], [2.45, 12.67, 13.54], [3.67, 8.22, 13.63], [3.67, 10.71, 14.38], [1.22, 12.72, 14.52], [3.67, 9.17, 14.71], [1.22, 7.16, 14.86], [1.22, 11.77, 15.61], [0.01, 9.13, 15.69], [2.44, 9.13, 15.69], [1.22, 8.2, 16.03], [3.67, 13.57, 16.36], [1.22, 7.71, 17.4], [3.67, 13.08, 17.73], [4.88, 12.16, 18.07], [2.45, 12.16, 18.07], [3.67, 9.51, 18.15], [3.67, 14.12, 18.9], [1.22, 12.11, 19.05], [3.67, 8.56, 19.23], [1.22, 10.57, 19.38], [1.22, 13.06, 20.13], [0.01, 8.61, 20.21], [2.44, 8.61, 20.21], [1.22, 9.54, 20.56], [3.59, 11.42, 21.0], [1.2, 10.03, 21.93], [3.62, 11.9, 22.38], [0.0, 12.74, 22.73], [2.44, 12.84, 22.81], [3.61, 8.32, 22.67], [3.6, 10.8, 23.52], [1.19, 12.8, 23.79], [3.62, 9.26, 23.76], [1.21, 7.27, 23.64], [1.18, 11.76, 24.8], [4.87, 9.16, 24.72], [2.4, 9.12, 24.77], [1.17, 8.19, 24.89], [1.15, 7.37, 26.12], [3.52, 1.75, 46.36], [1.56, 13.83, 45.65], [1.02, 3.7, 44.26], [4.27, 12.09, 45.05], [2.6, 1.02, 45.21], [1.79, 11.05, 44.51], [0.99, 12.61, 44.61], [1.46, 2.07, 44.2], [3.41, 0.35, 43.72], [0.98, 13.06, 42.9], [3.78, 11.15, 42.29], [3.13, 0.94, 42.13], [3.95, 2.48, 41.8], [4.78, 12.59, 41.66], [1.54, 1.21, 41.46], [0.68, 2.69, 41.23], [3.7, 13.82, 41.1], [0.85, 12.11, 40.3], [0.85, 3.19, 39.58], [3.69, 1.49, 38.77], [0.63, 12.57, 38.62], [1.42, 14.1, 38.3], [4.7, 2.82, 38.23], [3.86, 12.82, 38.16], [3.07, 0.16, 37.83], [1.26, 11.24, 37.68], [0.85, 2.44, 36.88], [3.3, 0.61, 36.15], [1.25, 13.1, 35.35], [0.63, 2.9, 35.2], [3.86, 11.52, 34.87], [2.25, 0.24, 34.8], [3.86, 3.15, 34.73], [0.63, 11.77, 34.41], [1.26, 1.57, 34.25], [3.29, 14.05, 33.45], [0.85, 12.22, 32.73], [1.24, 3.44, 31.92], [3.07, 0.3, 31.78], [3.85, 1.83, 31.41], [4.66, 11.82, 31.41], [1.41, 0.57, 31.32], [0.63, 2.09, 31.01], [3.68, 13.16, 30.84], [0.71, 11.36, 30.03], [0.85, 2.56, 29.32], [3.74, 0.78, 28.42], [0.69, 11.75, 28.33], [1.56, 13.28, 28.28], [4.75, 2.11, 27.98], [4.08, 12.2, 27.49], [3.07, 13.62, 27.53], [3.81, 3.45, 27.39], [1.1, 1.41, 26.87], [1.08, 8.85, 46.36], [4.0, 6.74, 45.65], [3.46, 10.8, 44.26], [1.83, 5.0, 45.05], [0.16, 8.12, 45.21], [4.24, 3.95, 44.51], [3.44, 5.52, 44.61], [3.91, 9.16, 44.2], [0.96, 7.45, 43.72], [3.43, 5.97, 42.9], [1.33, 4.05, 42.29], [0.69, 8.03, 42.13], [1.51, 9.57, 41.8], [2.34, 5.49, 41.66], [3.99, 8.3, 41.46], [3.13, 9.78, 41.23], [1.26, 6.72, 41.1], [3.29, 5.02, 40.3], [3.3, 10.28, 39.58], [1.25, 8.59, 38.77], [3.08, 5.47, 38.62], [3.86, 7.0, 38.3], [2.25, 9.91, 38.23], [1.42, 5.73, 38.16], [0.63, 7.26, 37.83], [3.7, 4.15, 37.68], [3.29, 9.53, 36.88], [0.85, 7.71, 36.15], [3.69, 6.01, 35.35], [3.08, 9.99, 35.2], [1.42, 4.42, 34.87], [4.7, 7.33, 34.8], [1.42, 10.25, 34.73], [3.07, 4.68, 34.41], [3.7, 8.66, 34.25], [0.85, 6.96, 33.45], [3.3, 5.13, 32.73], [3.7, 10.55, 32.13], [0.63, 7.44, 31.79], [1.42, 8.98, 31.61], [2.25, 4.76, 31.38], [3.87, 7.7, 31.29], [3.07, 9.26, 31.13], [1.24, 6.09, 30.85], [3.27, 4.32, 30.03], [3.24, 9.96, 29.56], [1.48, 8.03, 28.79], [3.19, 4.79, 28.36], [4.04, 6.29, 28.11], [2.62, 9.26, 28.07], [1.59, 5.21, 27.81], [0.78, 6.78, 27.86], [1.48, 10.49, 27.43], [3.79, 8.68, 27.04]], "largest_force_eV_per_A": 0.047}, "notes_on_the_results": {"warnings": ["Alone, the slab of GeO₂ has states deep in its gap, as a face that isn't fully reconstructed does. Its bare levels, the dipole and the work may therefore be far from a real surface's, and so may the line-up where the crystals hardly bond.", "The joined cell has rearranged, moving an atom of O in P₂O₅ by 1.7 Å, and another search could end elsewhere.", "Alone, the slab of GeO₂ has rearranged, moving an atom of O by 2.1 Å. Its bare levels are that slab's, and the work is measured against it.", "The joined cell is the search's own, and wasn't started again from the lower bare film, so it may not be the lowest. A lower one would have a higher work, and could have another line-up and dipole.", "The comparison with measurements had each search's own bare slabs and joined cell, so it doesn't test a work that is found this way."], "why_null": "Values of valence_offset_eV, conduction_offset_eV, interface_dipole_eV and alignment that aren't known to be sound are left out."}, "run_times": ["structure search with the learned potential PET-MAD and D3 (220 atoms): 1,139 s on 16 vCPUs (AMD EPYC).", "r²SCAN+rVV10 potentials and edges of a bulk crystal in our DFT code, 2 runs (9 to 28 atoms): 4 to 7 s each on 16 vCPUs (AMD EPYC).", "HSE06 band edges of a bulk crystal in our DFT code (28 atoms): 6 s on 60 vCPUs (AMD EPYC).", "HSE06 band edges of a bulk crystal in our DFT code (9 atoms): 9 s on 16 vCPUs (AMD EPYC).", "r²SCAN+rVV10 relaxation of a slab in our DFT code, 3 runs (108 to 220 atoms): 87 to 938 s each on 16 vCPUs (AMD EPYC, Intel Xeon).", "r²SCAN+rVV10 single point of a slab in our DFT code, 3 runs (108 to 220 atoms): 82 to 160 s each on 16 vCPUs (AMD EPYC, Intel Xeon).", "r²SCAN+rVV10 relaxation of the film that starts from the table's slab in our DFT code (108 atoms): 364 s on 16 vCPUs (Intel Xeon).", "r²SCAN+rVV10 single point of the film that starts from the table's slab in our DFT code (108 atoms): 95 s on 16 vCPUs (Intel Xeon).", "HSE06 band edges of P₂O₅, at listed points and over the zone, in our DFT code (28 atoms): 15 s on 16 vCPUs (AMD EPYC).", "HSE06 band edges of GeO₂, at listed points and over the zone, in our DFT code (9 atoms): 12 s on 16 vCPUs (Intel Xeon)."]}